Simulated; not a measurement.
{"material": "P-3m1 BaMg₂Bi₂(0001) on P-3m1 Ba₅Nb₄O₁₅(0001)", "family": "junctions of semiconductors and insulators", "design": {"substrate": "Ba5Nb4O15", "film": "BaMg2Bi2", "fit": 1}, "method": "One abrupt interface between two stoichiometric slabs in vacuum, at 0 K, with the film strained to the substrate. Indices are on the axes of each space group's standard setting. Each crystal was relaxed beforehand in r²SCAN+rVV10 in VASP. The learned potential PET-MAD ranked its faces and endings, and with D3 chose the arrangement, and but for magnetic metals and some other magnets set the film's thinning and inner displacements and each slab's far face, which DFT holds as they are. r²SCAN+rVV10 in our DFT code (PAW, 480 eV, dipole correction) relaxed up to 6 Å on each side of the interface, and the same atoms of each slab alone, for up to three pairs of endings. The values are those of the pair with the highest work of separation less the cost of its two cuts, which is the potential's less what the bare slabs gain in DFT. Band edges are those of the unstrained bulk crystals in HSE06, plus any spin–orbit shift, lined up by the atoms' potentials in each slab's middle, and followed to the interface along any field there. The spin–orbit shifts of BaMg₂Bi₂ are HSE06's own, on that build. They're how far the whole zone's edges move, against the mean potential, when the coupling is turned on. The spin–orbit shifts of Ba₅Nb₄O₁₅ are from r²SCAN in VASP.", "check_against_measurements": {"summary": "The valence offsets were compared with published measurements on 103 pairs, whatever face was measured, and the conduction offsets on 40, many of them derived from measured gaps. They were 0.91 and 0.93 eV off (root mean square). Half of the valence offsets were within 0.38 eV, but 19 missed by over 1 eV, and the worst by 3.9 eV. Sorted afterwards, those with a face that is said to be made neutral by a partly filled plane, or with a warning of a field, did no better than predicting no change, and those with a gap of over 6 eV were about 1.2 eV off. The work and the dipole are unchecked. About a fifth of the library was added after this comparison: most of its magnets, ordered alloys and semimetals, every crystal of over 24 atoms, and those with Pr, Nd or a noble gas.", "properties": {"valence offset": {"bar": "missed, with a mean error in a change of 0.92 eV, against a bar of 0.35 and 1.76 for predicting no change", "least_change_taken_as_resolved": "0.95 eV"}, "conduction offset": {"bar": "missed, with a mean error in a change of 0.70 eV, against a bar of 0.35 and 1.42 for predicting no change", "least_change_taken_as_resolved": "0.95 eV"}}}, "warnings": ["Nothing tests how far the two crystals would react in time, or whether this interface could be grown. Other faces, endings or oxygen contents can give very different values."], "caution": "Some of these results are doubtful; see the notes after them.", "substrate": {"formula": "Ba5Nb4O15", "space_group": "P-3m1", "lattice_lengths_A": [5.789, 5.789, 11.753], "face": "(0001)", "cells_in_the_ending": 1, "outer_planes_before_relaxing": "Ba, O₃ at 0.5 Å, Nb at 1.3 Å, BaO₃ at 2.7 Å", "on_the_relaxed_bare_face": "each element's outermost atom lies at a depth of 0.0 Å for Ba, 0.3 Å for O and 1.1 Å for Nb", "hse06_gap_eV": 4.1, "r2scan_rvv10_gap_without_spin_orbit_coupling_eV": 3.18, "spin_orbit_coupling_included": true, "bare_ionisation_energy_eV": 5.95, "bare_electron_affinity_eV": 1.85}, "film": {"formula": "BaMg2Bi2", "space_group": "P-3m1", "lattice_lengths_A": [4.86, 4.86, 8.248], "face": "(0001)", "cells_in_the_ending": 1, "outer_planes_before_relaxing": "Mg, Bi at 0.9 Å", "on_the_relaxed_bare_face": "each element's outermost atom lies at a depth of 0.0 Å for Mg, 0.5 Å for Bi and 2.8 Å for Ba", "note": "The lattice lengths are the unstrained crystal's, and the bare levels the strained film's.", "hse06_gap_eV": 0.49, "r2scan_rvv10_gap_without_spin_orbit_coupling_eV": 1.05, "spin_orbit_coupling_included": true, "bare_ionisation_energy_eV": 3.74, "bare_electron_affinity_eV": 3.25}, "fit": "4 cells of BaMg₂Bi₂(0001) on 3 of Ba₅Nb₄O₁₅(0001), with [2-1-10] along [1-100], in 87.1 Å² and 204 atoms; the film is strained by +3.1% and +3.1% in the plane and −2.0% along its normal", "values": {"valence_offset_eV": null, "conduction_offset_eV": null, "work_of_separation_J_per_m2": 0.79, "shortest_distance_across_A": 1.98, "interface_dipole_eV": null, "alignment": null}, "standard_errors": {"valence_offset_eV": null, "conduction_offset_eV": null, "interface_dipole_eV": null}, "definitions": {"valence_offset_eV": "The film's valence edge less the substrate's.", "conduction_offset_eV": "The film's conduction edge less the substrate's.", "work_of_separation_J_per_m2": "The energy to part the interface into two relaxed slabs, with the film still strained.", "shortest_distance_across_A": "The shortest distance between an atom of the substrate and one of the film.", "interface_dipole_eV": "How far joining raises the film's levels against the substrate's, from where a common vacuum level puts them.", "standard_errors": "Rough allowances for tied endings, a field in a slab, charge in r²SCAN's bands or a semimetal's gap on the k-mesh. They aren't statistical, and leave out the method's own error."}, "search": ["the learned potential PET-MAD, with D3's dispersion, relaxed 32 placings, and has a work of separation of 0.86 J/m² for this one", "Ba₅Nb₄O₁₅ ends, before relaxing and in one cell of its face, in Ba, O₃ at 0.5 Å, Nb at 1.3 Å, BaO₃ at 2.7 Å", "BaMg₂Bi₂ ends, before relaxing and in one cell of its face, in Mg, Bi at 0.9 Å"], "other_endings": [], "bonding": "shortest distance across 1.98 Å (Mg–O, the film's atom first); contacts within 1.17 times their covalent radii and 0.7 Å of both atoms' shortest: Mg–O 5.7 per nm² at 1.98–2.12 Å, Bi–Ba 5.7 per nm² at 3.32–4.12 Å, Mg–Ba 1.1 per nm² at 3.32 Å", "structure": {"cell_A": [[0.0, 10.027, 0.0], [-8.684, -5.013, 0.0], [0.0, 0.0, 60.48]], "symbols": "Ba O O O Nb Ba O O O Nb Ba O O O Nb O O O Ba Nb O O O Ba Ba O O O Nb Ba O O O Nb Ba O O O Nb O O O Ba Nb O O O Ba Ba O O O Nb Ba O O O Nb Ba O O O Nb O O O Ba Nb O O O Ba Ba O O O Nb Ba O O O Nb Ba O O O Nb O O O Ba Nb O O O Ba Ba O O O Nb Ba O O O Nb Ba O O O Nb O O O Ba Nb O O O Ba Ba O O O Nb Ba O O O Nb Ba O O O Nb O O O Ba Nb O O O Ba Mg Bi Ba Bi Mg Mg Bi Ba Bi Mg Mg Bi Ba Bi Mg Mg Bi Ba Bi Mg Mg Bi Ba Bi Mg Mg Bi Ba Bi Mg Mg Bi Ba Bi Mg Mg Bi Ba Bi Mg Mg Bi Ba Bi Mg Mg Bi Ba Bi Mg Mg Bi Ba Bi Mg Mg Bi Ba Bi Mg", "substrate_atoms": 144, "positions_from_the_learned_potential_A": [[-5.79, 3.35, 7.46], [-2.89, 3.38, 7.72], [-4.38, 0.83, 7.71], [-1.42, 0.81, 7.71], [-5.79, 0.0, 8.53], [-2.9, 1.67, 9.77], [-5.79, 1.72, 10.02], [-4.38, 4.15, 10.03], [-7.2, 4.16, 10.02], [-5.79, 3.34, 11.07], [-5.79, -0.0, 12.3], [-1.45, 2.51, 12.3], [-4.34, 2.51, 12.3], [-5.79, 5.01, 12.3], [-2.89, 1.67, 13.54], [-2.89, 3.32, 14.56], [-4.32, 0.85, 14.56], [-1.47, 0.85, 14.56], [-5.79, 3.34, 14.76], [-5.79, -0.0, 16.03], [-5.79, 1.65, 16.86], [-4.32, 4.19, 16.86], [-7.26, 4.19, 16.86], [-2.89, 1.67, 17.34], [-5.79, 3.34, 19.02], [-2.89, 3.37, 19.49], [-4.36, 0.82, 19.49], [-1.43, 0.82, 19.49], [-5.79, -0.0, 20.32], [-2.89, 1.67, 21.6], [-5.79, 1.7, 21.79], [-4.36, 4.17, 21.79], [-7.21, 4.17, 21.79], [-5.79, 3.34, 22.82], [-5.79, -0.0, 24.05], [-1.45, 2.51, 24.05], [-4.34, 2.51, 24.05], [-5.79, 5.01, 24.05], [-2.89, 1.67, 25.26], [-2.92, 3.33, 26.31], [-4.35, 0.86, 26.29], [-1.48, 0.84, 26.33], [-5.76, 3.33, 26.37], [-5.79, 0.05, 27.79], [-5.75, 1.73, 28.55], [-4.32, 4.11, 28.67], [-7.19, 4.13, 28.67], [-2.66, 1.53, 28.98], [-8.68, -1.67, 7.46], [-5.78, -1.64, 7.72], [-7.27, -4.19, 7.71], [-4.32, 5.82, 7.71], [-0.0, 0.0, 8.53], [-5.79, -3.34, 9.77], [-0.0, 1.72, 10.02], [-7.27, -0.86, 10.03], [-1.41, 4.16, 10.02], [-8.68, -1.67, 11.07], [0.0, 0.0, 12.3], [-4.34, 7.52, 12.3], [-7.24, -2.51, 12.3], [-0.0, 5.01, 12.3], [-5.79, -3.34, 13.54], [-5.79, -1.7, 14.56], [-7.21, 5.86, 14.56], [-4.36, 5.86, 14.56], [-0.0, 3.34, 14.76], [0.0, 0.0, 16.03], [-0.0, 1.65, 16.86], [-7.22, -0.82, 16.86], [-1.47, 4.19, 16.86], [-5.79, -3.34, 17.34], [-0.0, 3.34, 19.02], [-5.79, -1.65, 19.49], [-7.26, -4.19, 19.49], [-4.32, 5.84, 19.49], [0.0, 0.0, 20.32], [-5.79, -3.34, 21.6], [-8.68, -3.32, 21.79], [-7.26, -0.85, 21.79], [-1.43, 4.17, 21.79], [-0.0, 3.34, 22.82], [0.0, 0.0, 24.05], [-4.34, 7.52, 24.05], [-7.24, -2.51, 24.05], [-0.0, 5.01, 24.05], [-5.79, -3.33, 25.22], [-5.86, -1.7, 26.38], [-7.18, 5.82, 26.3], [-4.37, 5.9, 26.39], [-0.01, 3.34, 26.51], [-8.61, 4.94, 27.72], [-8.65, -3.44, 28.52], [-7.09, -0.71, 28.95], [-1.47, 4.18, 28.49], [-5.85, -3.27, 28.72], [-2.89, -1.67, 7.46], [-8.68, 3.38, 7.72], [-1.48, 5.84, 7.71], [-7.21, 0.81, 7.71], [-2.9, 5.01, 8.53], [-0.0, 6.69, 9.77], [-2.9, 6.73, 10.02], [-1.48, 9.17, 10.03], [-4.3, -0.86, 10.02], [-2.89, -1.67, 11.07], [-2.89, 5.01, 12.3], [-7.24, 2.51, 12.3], [-1.45, 7.52, 12.3], [-2.89, -0.0, 12.3], [-8.68, 1.67, 13.54], [-8.68, 3.32, 14.56], [-1.43, 5.86, 14.56], [-7.26, 0.85, 14.56], [-2.89, 8.36, 14.76], [-2.89, 5.01, 16.03], [-2.89, 6.66, 16.86], [-1.43, 9.2, 16.86], [-4.36, -0.82, 16.86], [-8.68, 1.67, 17.34], [-2.89, 8.36, 19.02], [-0.0, 8.38, 19.49], [-1.47, 5.84, 19.49], [-7.22, 0.82, 19.49], [-2.89, 5.01, 20.32], [-8.68, 1.67, 21.6], [-2.89, 6.71, 21.79], [-1.47, -0.85, 21.79], [-4.32, -0.85, 21.79], [-2.89, 8.36, 22.82], [-2.89, 5.01, 24.05], [-7.24, 2.51, 24.05], [-1.45, 7.52, 24.05], [-2.89, -0.0, 24.05], [-0.01, 6.68, 25.26], [-8.62, 3.33, 26.28], [-1.46, 5.94, 26.39], [-7.3, 0.81, 26.38], [-2.9, -1.66, 26.5], [-2.92, 5.0, 27.8], [-2.93, 6.52, 28.95], [-1.35, 9.12, 28.49], [-4.33, -0.74, 28.52], [-0.12, 6.7, 29.08], [-5.87, 1.69, 53.02], [-7.32, 4.2, 52.56], [-0.08, 6.71, 50.33], [-5.87, 1.7, 48.18], [-7.32, 4.2, 47.29], [-5.87, 1.7, 45.25], [-7.32, 4.2, 44.36], [-0.08, 6.71, 42.23], [-5.87, 1.7, 40.1], [-7.32, 4.2, 39.21], [-5.87, 1.7, 37.17], [-7.32, 4.2, 36.28], [-0.12, 6.72, 34.08], [-5.88, 1.7, 32.09], [-5.74, 3.32, 29.77], [-5.87, -3.32, 53.02], [-7.32, -0.82, 52.56], [-0.08, 1.7, 50.33], [-5.87, -3.32, 48.18], [-7.32, -0.81, 47.29], [-5.87, -3.32, 45.25], [-7.32, -0.81, 44.36], [-0.08, 1.69, 42.23], [-5.87, -3.32, 40.1], [-7.32, -0.81, 39.21], [-5.87, -3.32, 37.17], [-7.32, -0.81, 36.28], [-8.63, -3.35, 34.07], [-5.81, -3.31, 32.08], [-7.17, -0.9, 31.02], [-1.53, 4.2, 53.02], [-2.98, 6.7, 52.56], [-4.42, 4.2, 50.33], [-1.53, 4.2, 48.18], [-2.97, 6.71, 47.29], [-1.53, 4.2, 45.25], [-2.98, 6.71, 44.36], [-4.42, 4.2, 42.23], [-1.53, 4.2, 40.1], [-2.97, 6.71, 39.21], [-1.53, 4.2, 37.17], [-2.98, 6.71, 36.28], [-4.46, 4.32, 34.13], [-1.49, 4.21, 31.99], [-3.08, 6.79, 31.03], [-1.53, -0.81, 53.02], [-2.98, 1.69, 52.56], [-4.42, -0.81, 50.33], [-1.53, -0.81, 48.18], [-2.97, 1.69, 47.29], [-1.53, -0.81, 45.25], [-2.98, 1.7, 44.36], [-4.42, -0.81, 42.23], [-1.53, -0.81, 40.1], [-2.97, 1.69, 39.21], [-1.53, -0.81, 37.17], [-2.98, 1.7, 36.28], [-4.48, -0.9, 34.19], [-1.56, -0.83, 32.08], [-2.99, 1.65, 32.31]], "relaxed_positions_A": [[-5.79, 3.35, 7.46], [-2.89, 3.38, 7.72], [-4.38, 0.83, 7.71], [-1.42, 0.81, 7.71], [-5.79, 0.0, 8.53], [-2.9, 1.67, 9.77], [-5.79, 1.72, 10.02], [-4.38, 4.15, 10.03], [-7.2, 4.16, 10.02], [-5.79, 3.34, 11.07], [-5.79, 0.0, 12.3], [-1.45, 2.51, 12.3], [-4.34, 2.51, 12.3], [-5.79, 5.01, 12.3], [-2.89, 1.67, 13.54], [-2.89, 3.32, 14.56], [-4.32, 0.85, 14.56], [-1.47, 0.85, 14.56], [-5.79, 3.34, 14.76], [-5.79, 0.0, 16.03], [-5.79, 1.65, 16.86], [-4.32, 4.19, 16.86], [-7.26, 4.19, 16.86], [-2.89, 1.67, 17.34], [-5.79, 3.34, 19.02], [-2.89, 3.37, 19.49], [-4.36, 0.82, 19.49], [-1.43, 0.82, 19.49], [-5.79, 0.0, 20.32], [-2.89, 1.67, 21.6], [-5.79, 1.7, 21.79], [-4.36, 4.17, 21.79], [-7.21, 4.17, 21.79], [-5.79, 3.34, 22.82], [-5.79, 0.0, 24.05], [-1.45, 2.51, 24.05], [-4.34, 2.51, 24.05], [-5.79, 5.01, 24.05], [-2.89, 1.67, 25.29], [-2.92, 3.33, 26.31], [-4.35, 0.86, 26.29], [-1.48, 0.84, 26.32], [-5.75, 3.33, 26.4], [-5.79, 0.07, 27.82], [-5.73, 1.74, 28.58], [-4.33, 4.13, 28.68], [-7.19, 4.13, 28.68], [-2.64, 1.5, 29.08], [-8.68, -1.67, 7.46], [-5.78, -1.64, 7.72], [-7.27, -4.19, 7.71], [-4.32, 5.82, 7.71], [-0.0, 0.0, 8.53], [-5.79, -3.34, 9.77], [-0.0, 1.72, 10.02], [-7.27, -0.86, 10.03], [-1.41, 4.16, 10.02], [-8.68, -1.67, 11.07], [0.0, 0.0, 12.3], [-4.34, 7.52, 12.3], [-7.24, -2.51, 12.3], [0.0, 5.01, 12.3], [-5.79, -3.34, 13.54], [-5.79, -1.7, 14.56], [-7.21, 5.86, 14.56], [-4.36, 5.86, 14.56], [0.0, 3.34, 14.76], [0.0, 0.0, 16.03], [0.0, 1.65, 16.86], [-7.22, -0.82, 16.86], [-1.47, 4.19, 16.86], [-5.79, -3.34, 17.34], [0.0, 3.34, 19.02], [-5.79, -1.65, 19.49], [-7.26, -4.19, 19.49], [-4.32, 5.84, 19.49], [0.0, 0.0, 20.32], [-5.79, -3.34, 21.6], [-8.68, -3.32, 21.79], [-7.26, -0.85, 21.79], [-1.43, 4.17, 21.79], [0.0, 3.34, 22.82], [0.0, 0.0, 24.05], [-4.34, 7.52, 24.05], [-7.24, -2.51, 24.05], [0.0, 5.01, 24.05], [-5.79, -3.33, 25.24], [-5.85, -1.7, 26.36], [-7.18, 5.82, 26.3], [-4.37, 5.9, 26.37], [-0.01, 3.34, 26.54], [-8.6, 4.94, 27.74], [-8.65, -3.43, 28.52], [-7.11, -0.71, 28.94], [-1.46, 4.19, 28.5], [-5.85, -3.27, 28.71], [-2.89, -1.67, 7.46], [-8.68, 3.38, 7.72], [-1.48, 5.84, 7.71], [-7.21, 0.81, 7.71], [-2.9, 5.01, 8.53], [-0.0, 6.69, 9.77], [-2.9, 6.73, 10.02], [-1.48, 9.17, 10.03], [-4.3, -0.86, 10.02], [-2.89, -1.67, 11.07], [-2.89, 5.01, 12.3], [-7.24, 2.51, 12.3], [-1.45, 7.52, 12.3], [-2.89, 0.0, 12.3], [-8.68, 1.67, 13.54], [-8.68, 3.32, 14.56], [-1.43, 5.86, 14.56], [-7.26, 0.85, 14.56], [-2.89, 8.36, 14.76], [-2.89, 5.01, 16.03], [-2.89, 6.66, 16.86], [-1.43, 9.2, 16.86], [-4.36, -0.82, 16.86], [-8.68, 1.67, 17.34], [-2.89, 8.36, 19.02], [0.0, 8.38, 19.49], [-1.47, 5.84, 19.49], [-7.22, 0.82, 19.49], [-2.89, 5.01, 20.32], [-8.68, 1.67, 21.6], [-2.89, 6.71, 21.79], [-1.47, -0.85, 21.79], [-4.32, -0.85, 21.79], [-2.89, 8.36, 22.82], [-2.89, 5.01, 24.05], [-7.24, 2.51, 24.05], [-1.45, 7.52, 24.05], [-2.89, 0.0, 24.05], [-0.01, 6.68, 25.29], [-8.62, 3.33, 26.27], [-1.46, 5.94, 26.38], [-7.29, 0.82, 26.37], [-2.9, -1.66, 26.53], [-2.92, 5.0, 27.82], [-2.93, 6.54, 28.93], [-1.35, 9.13, 28.49], [-4.34, -0.75, 28.52], [-0.14, 6.71, 29.17], [-5.9, 1.66, 53.04], [-7.34, 4.16, 52.58], [-0.1, 6.68, 50.35], [-5.9, 1.66, 48.2], [-7.34, 4.17, 47.31], [-5.9, 1.66, 45.27], [-7.35, 4.17, 44.38], [-0.11, 6.67, 42.25], [-5.9, 1.66, 40.12], [-7.34, 4.17, 39.23], [-5.9, 1.66, 37.19], [-7.35, 4.17, 36.3], [-0.15, 6.71, 34.14], [-5.92, 1.63, 32.1], [-5.74, 3.36, 29.83], [-5.9, -3.35, 53.04], [-7.34, -0.85, 52.58], [-0.1, 1.66, 50.35], [-5.9, -3.35, 48.2], [-7.34, -0.85, 47.31], [-5.9, -3.35, 45.27], [-7.35, -0.84, 44.38], [-0.11, 1.66, 42.25], [-5.9, -3.35, 40.12], [-7.34, -0.85, 39.23], [-5.9, -3.35, 37.19], [-7.35, -0.84, 36.3], [-8.65, -3.39, 34.12], [-5.87, -3.42, 32.02], [-7.23, -0.96, 31.01], [-1.56, 4.17, 53.04], [-3.0, 6.67, 52.58], [-4.45, 4.17, 50.35], [-1.56, 4.17, 48.2], [-3.0, 6.67, 47.31], [-1.56, 4.17, 45.27], [-3.0, 6.68, 44.38], [-4.45, 4.17, 42.25], [-1.56, 4.17, 40.12], [-3.0, 6.67, 39.23], [-1.56, 4.17, 37.19], [-3.0, 6.68, 36.3], [-4.5, 4.28, 34.18], [-1.52, 4.19, 31.97], [-3.12, 6.81, 31.02], [-1.56, -0.85, 53.04], [-3.0, 1.66, 52.58], [-4.45, -0.84, 50.35], [-1.56, -0.84, 48.2], [-3.0, 1.66, 47.31], [-1.56, -0.85, 45.27], [-3.0, 1.66, 44.38], [-4.45, -0.85, 42.25], [-1.56, -0.84, 40.12], [-3.0, 1.66, 39.23], [-1.56, -0.85, 37.19], [-3.0, 1.66, 36.3], [-4.51, -0.97, 34.2], [-1.59, -0.84, 32.03], [-3.02, 1.64, 32.37]], "largest_force_eV_per_A": 0.035}, "notes_on_the_results": {"warnings": ["The joined cell has rearranged, moving an atom of Mg in BaMg₂Bi₂ by 2.2 Å, and another search could end elsewhere.", "The comparison with measurements had no search of the whole zone, and took every spin–orbit shift from r²SCAN, so it doesn't test how the edges of BaMg₂Bi₂ are found here."], "why_null": "Values of valence_offset_eV, conduction_offset_eV, interface_dipole_eV and alignment that aren't known to be sound are left out."}, "run_times": ["structure search with the learned potential PET-MAD and D3 (204 atoms): 819 s on 16 vCPUs (AMD EPYC).", "r²SCAN+rVV10 potentials and edges of a bulk crystal in our DFT code, 2 runs (5 to 24 atoms): 4 to 6 s each on 16 vCPUs (AMD EPYC).", "HSE06 band edges of a bulk crystal in our DFT code (24 atoms): 9 s on 60 vCPUs (AMD EPYC).", "HSE06 band edges of a bulk crystal in our DFT code (5 atoms): 9 s on 16 vCPUs (AMD EPYC).", "r²SCAN+rVV10 relaxation of a slab in our DFT code, 3 runs (60 to 204 atoms): 153 to 967 s each on 16 vCPUs (Intel Xeon).", "r²SCAN+rVV10 single point of a slab in our DFT code (204 atoms): 382 s on 60 vCPUs (Intel Xeon).", "r²SCAN+rVV10 single point of a slab in our DFT code, 2 runs (60 to 144 atoms): 55 to 318 s each on 16 vCPUs (Intel Xeon).", "HSE06 band edges of Ba₅Nb₄O₁₅, at listed points and over the zone, in our DFT code (24 atoms): 21 s on 16 vCPUs (AMD EPYC).", "HSE06 band edges of BaMg₂Bi₂, at listed points and over the zone, in our DFT code (5 atoms): 14 s on 16 vCPUs (Intel Xeon).", "HSE06 band edges of BaMg₂Bi₂ over the zone, without and with spin–orbit coupling, each started from r²SCAN, in our DFT code (5 atoms): 392 s on 16 vCPUs (Intel Xeon)."]}